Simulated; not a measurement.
{"material": "amorphous Si₈₉Al₁₁ oxide", "family": "silicate, aluminate and oxynitride glasses", "design": {"Al": 11, "Mg": 0, "Sr": 0, "La": 0, "Y": 0, "Sc": 0, "Ta": 0, "Ti": 0, "nitrogen": 0}, "nominal_atomic_percent": {"Si": 30.22, "Al": 3.73, "O": 66.04}, "method": "One small cell of this glass, which a learned potential quenched from the melt. r²SCAN in the DFT code relaxed the atoms without spin, in a cell whose volume the potential had set, and HSE06 was run on the result. A gap lies between a cell's highest filled and lowest empty levels at Γ, so tail and defect states count. The formation energy is from the elements' crystals and O₂ and N₂ molecules, with no correction. The quench is many orders of magnitude faster than any real melt's, and the glass has no hydrogen or pores, so a deposited film may be denser or lighter. This composition may crystallise or unmix when it is really melted.", "check_against_measurements": "None of these values has been checked against measurements.", "atoms_in_the_cell": {"Al": 2, "O": 53, "Si": 25}, "shows_crystalline_order": false, "formation_energy_ev_per_atom": -2.915, "r2scan_gap_ev": 5.72, "hse06_gap_ev": 6.837, "relaxation": {"converged": true, "steps": 4, "energy_change_ev": -0.074, "largest_force_left_ev_per_angstrom": 0.051}, "structure_from_the_learned_potential": {"cubic_cell_side_angstrom": 10.656, "positions_angstrom": {"Al": [[4.131, 10.021, 9.431], [5.782, 4.421, 7.628]], "O": [[6.477, 4.655, 3.596], [9.485, 3.58, 9.813], [1.292, 5.211, 9.464], [9.587, 10.472, 7.257], [3.517, 0.84, 8.75], [8.838, 8.291, 6.25], [10.51, 6.364, 5.618], [3.052, 7.514, 1.299], [8.56, 0.009, 2.343], [0.328, 7.179, 8.079], [5.459, 2.074, 10.143], [2.651, 7.323, 9.142], [3.375, 3.498, 9.244], [9.539, 8.228, 2.32], [3.434, 10.126, 0.355], [5.101, 6.062, 2.036], [4.397, 8.652, 8.102], [2.707, 2.219, 6.563], [10.098, 1.619, 0.85], [4.759, 5.861, 7.836], [3.515, 1.458, 2.276], [2.348, 6.703, 6.295], [0.383, 7.416, 0.069], [1.332, 3.103, 0.165], [4.527, 2.027, 4.751], [3.933, 3.914, 3.086], [9.434, 4.763, 7.442], [4.908, 6.931, 10.202], [0.762, 8.834, 6.163], [3.698, 9.579, 2.845], [0.218, 1.551, 8.914], [0.247, 1.589, 6.185], [4.321, 6.005, 4.59], [6.377, 8.813, 6.373], [8.847, 4.469, 4.882], [6.449, 4.168, 6.089], [7.127, 4.229, 8.71], [5.681, 0.3, 1.471], [8.712, 2.282, 7.65], [9.78, 9.982, 4.502], [3.982, 8.499, 5.487], [7.538, 8.763, 3.98], [7.204, 6.514, 5.295], [1.21, 9.161, 1.93], [1.958, 2.387, 4.127], [3.213, 5.058, 0.575], [2.297, 7.544, 3.786], [9.843, 9.75, 0.236], [0.753, 4.019, 5.786], [4.651, 0.172, 6.535], [5.847, 10.193, 9.598], [7.815, 0.903, 10.652], [4.986, 2.632, 7.532]], "Si": [[9.072, 0.391, 0.859], [7.277, 4.929, 4.978], [8.62, 3.74, 8.425], [4.282, 2.203, 9.03], [3.483, 2.439, 3.539], [4.952, 5.137, 3.354], [4.204, 7.056, 8.735], [7.467, 8.071, 5.46], [1.409, 2.558, 5.644], [4.864, 9.244, 6.573], [0.835, 7.256, 6.542], [10.609, 2.481, 10.245], [2.312, 4.214, 10.216], [6.233, 0.69, 10.63], [4.229, 1.721, 6.305], [10.029, 4.861, 5.934], [4.084, 6.389, 0.852], [10.025, 1.33, 7.532], [9.927, 9.466, 6.039], [10.592, 8.593, 1.102], [1.134, 6.81, 9.409], [4.081, 0.045, 1.716], [3.259, 7.139, 5.025], [2.562, 8.469, 2.482], [8.868, 9.386, 3.284]]}}, "structure_relaxed_by_dft": {"cubic_cell_side_angstrom": 10.656, "positions_angstrom": {"Al": [[4.156, 10.039, 9.431], [5.809, 4.432, 7.629]], "O": [[6.469, 4.66, 3.598], [9.502, 3.578, 9.809], [1.282, 5.194, 9.464], [9.587, 10.469, 7.266], [3.507, 0.851, 8.755], [8.837, 8.298, 6.248], [10.482, 6.364, 5.624], [3.056, 7.518, 1.289], [8.57, 0.006, 2.345], [0.333, 7.159, 8.081], [5.458, 2.066, 10.148], [2.651, 7.307, 9.163], [3.383, 3.503, 9.251], [9.553, 8.231, 2.332], [3.46, 10.145, 0.348], [5.093, 6.067, 2.042], [4.384, 8.66, 8.116], [2.687, 2.23, 6.564], [10.121, 1.606, 0.853], [4.764, 5.871, 7.842], [3.529, 1.46, 2.272], [2.322, 6.697, 6.268], [0.385, 7.407, 0.075], [1.346, 3.077, 0.17], [4.511, 2.028, 4.764], [3.933, 3.911, 3.084], [9.419, 4.76, 7.435], [4.916, 6.94, 10.211], [0.743, 8.818, 6.165], [3.708, 9.587, 2.833], [0.221, 1.557, 8.903], [0.242, 1.58, 6.173], [4.307, 6.004, 4.577], [6.375, 8.817, 6.378], [8.832, 4.466, 4.878], [6.451, 4.181, 6.086], [7.128, 4.217, 8.727], [5.698, 0.301, 1.467], [8.72, 2.288, 7.652], [9.785, 9.974, 4.504], [3.984, 8.49, 5.492], [7.545, 8.768, 3.981], [7.196, 6.519, 5.296], [1.214, 9.162, 1.915], [1.956, 2.392, 4.123], [3.208, 5.062, 0.576], [2.304, 7.566, 3.77], [9.848, 9.744, 0.241], [0.737, 4.022, 5.778], [4.634, 0.167, 6.528], [5.864, 10.205, 9.586], [7.836, 0.901, 10.645], [4.985, 2.633, 7.537]], "Si": [[9.082, 0.386, 0.864], [7.274, 4.933, 4.971], [8.625, 3.737, 8.435], [4.289, 2.2, 9.04], [3.481, 2.435, 3.541], [4.951, 5.134, 3.347], [4.205, 7.055, 8.753], [7.468, 8.073, 5.45], [1.394, 2.562, 5.635], [4.864, 9.237, 6.577], [0.811, 7.245, 6.539], [10.611, 2.473, 10.245], [2.304, 4.207, 10.223], [6.25, 0.69, 10.632], [4.207, 1.724, 6.319], [10.006, 4.855, 5.93], [4.087, 6.391, 0.849], [10.023, 1.336, 7.528], [9.918, 9.473, 6.042], [10.586, 8.586, 1.105], [1.125, 6.795, 9.422], [4.105, 0.049, 1.712], [3.247, 7.14, 5.009], [2.571, 8.49, 2.464], [8.873, 9.386, 3.285]]}}, "run_times": ["a learned potential's quench at 7 K/ps in LAMMPS, 4 melts to a run, 4 runs (398 to 400 atoms): 3,912 to 3,989 s each on 4 vCPUs (AMD EPYC).", "a learned potential's quench of 6 small cells in LAMMPS (80 atoms): 227 s on 4 vCPUs (AMD EPYC).", "r²SCAN relaxation, 6 runs (80 to 82 atoms): 12 to 75 s each on 16 vCPUs (AMD EPYC).", "r²SCAN single point, 6 runs (80 to 82 atoms): 7 to 20 s each on 16 vCPUs (AMD EPYC, Intel Xeon).", "HSE06 single point, 6 runs (80 to 82 atoms): 15 to 40 s each on 16 vCPUs (AMD EPYC, Intel Xeon)."]}